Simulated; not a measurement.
{"series": "N replaced by 3 Cl, on bare β-Si₃N₄(10-10)", "what_changes": "the coverage", "about": "These values are gathered from the members' own records, and the series may have further members that aren't given here. A pair of members is compared in the methods that have both. The methods disagree on it if two put it in opposite orders, each by more than any stated margin, and it's otherwise too close to tell if one is within that margin. Signs are counted likewise. A percentage is null where the mean size is within the margin. Agreement between methods doesn't show that they're right.", "quantities": [{"quantity": "the mean energy of N(surface) + 3 HCl(g) → 3 Cl(surface) + NH₃(g), in eV", "methods_and_checks": ["r²SCAN+rVV10, on the lowest structures that a search on learned potentials and DFT's relaxations found. A mean or a change counts from the starting surface. RPBE, rev-vdW-DF2 and HSE06 are single points on the r²SCAN+rVV10 structures and lattice, and of those only rev-vdW-DF2 has dispersion. The cell keeps the untreated lattice, so a modified layer can be strained. Energies have no zero-point, thermal or spin–orbit terms, and none is a barrier. These values haven't been checked against measurements."], "members": [{"member": "0.8 per nm², or 1/6 for each (1×1) cell of the unreconstructed face", "note": "Back bonds broken in the cell, besides those of the atoms that were exchanged: 2. Added atoms that lie beneath a neighbour: 0. New bonds among the surface's own atoms: 1 N–N.", "r²SCAN+rVV10": -7.26, "RPBE": -7.07, "rev-vdW-DF2": -7.18, "HSE06": -7.16}, {"member": "1.5 per nm², or 1/3 for each (1×1) cell of the unreconstructed face", "note": "Back bonds broken in the cell, besides those of the atoms that were exchanged: 3. Added atoms that lie beneath a neighbour: 0.", "r²SCAN+rVV10": -5.8, "RPBE": -4.65, "rev-vdW-DF2": -5.38, "HSE06": -5.41}, {"member": "2.3 per nm², or 1/2 for each (1×1) cell of the unreconstructed face", "note": "Back bonds broken in the cell, besides those of the atoms that were exchanged: 6. Added atoms that lie beneath a neighbour: 0. Atoms other than H, N, O, S and halogens that lie over 1.2 Å from the starting places that they best match: 2 Si (up to 2.8 Å). New bonds among the surface's own atoms: 5 Si–N.", "r²SCAN+rVV10": -5.27, "RPBE": -4.17, "rev-vdW-DF2": -4.93, "HSE06": -4.86}, {"member": "3.0 per nm², or 2/3 for each (1×1) cell of the unreconstructed face", "note": "Back bonds broken in the cell, besides those of the atoms that were exchanged: 17. Added atoms that lie beneath a neighbour: 3. Atoms other than H, N, O, S and halogens that lie over 1.2 Å from the starting places that they best match: 12 Si (up to 5.0 Å; 10 lifted by over 1.5 Å, and at most 3.7). With so many moved, another matching of the atoms could give far fewer broken and new bonds. New bonds among the surface's own atoms: 20 Si–N. Its own record lists a doubt.", "r²SCAN+rVV10": -3.98, "RPBE": -3.88, "rev-vdW-DF2": -3.8, "HSE06": -3.98}, {"member": "4.5 per nm², or 1 for each (1×1) cell of the unreconstructed face", "note": "Back bonds broken in the cell, besides those of the atoms that were exchanged: 17. Added atoms that lie beneath a neighbour: 0. Atoms other than H, N, O, S and halogens that lie over 1.2 Å from the starting places that they best match: 12 Si (up to 5.6 Å; 11 lifted by over 1.5 Å, and at most 4.3). With so many moved, another matching of the atoms could give far fewer broken and new bonds. New bonds among the surface's own atoms: 18 Si–N.", "r²SCAN+rVV10": -4.1, "RPBE": -3.63, "rev-vdW-DF2": -3.85, "HSE06": -3.92}], "agreement": {"margin": 0.03, "all methods": {"on_each_member's_sign": {"agree": 5, "disagree": 0}, "on_each_pair's_order": {"agree": 9, "disagree": 1}}, "RPBE against r²SCAN+rVV10": {"on_each_member's_sign": {"agree": 5, "disagree": 0}, "on_each_pair's_order": {"agree": 9, "disagree": 1}, "mean_difference": 0.602, "mean_absolute_difference_as_percent_of_the_mean_size": 11.4, "mean_absolute_difference_in_changes_between_members_as_percent_of_their_mean_size": 36.4}, "rev-vdW-DF2 against r²SCAN+rVV10": {"on_each_member's_sign": {"agree": 5, "disagree": 0}, "on_each_pair's_order": {"agree": 10, "disagree": 0}, "mean_difference": 0.254, "mean_absolute_difference_as_percent_of_the_mean_size": 4.8, "mean_absolute_difference_in_changes_between_members_as_percent_of_their_mean_size": 10.2}, "HSE06 against r²SCAN+rVV10": {"on_each_member's_sign": {"agree": 5, "disagree": 0}, "on_each_pair's_order": {"agree": 9, "disagree": 1}, "mean_difference": 0.216, "mean_absolute_difference_as_percent_of_the_mean_size": 4.1, "mean_absolute_difference_in_changes_between_members_as_percent_of_their_mean_size": 13.4}}}, {"quantity": "the rise of the vacuum level over the slab's inside, in eV", "methods_and_checks": ["r²SCAN+rVV10, on the lowest structures that a search on learned potentials and DFT's relaxations found. A mean or a change counts from the starting surface. RPBE, rev-vdW-DF2 and HSE06 are single points on the r²SCAN+rVV10 structures and lattice, and of those only rev-vdW-DF2 has dispersion. The cell keeps the untreated lattice, so a modified layer can be strained. Energies have no zero-point, thermal or spin–orbit terms, and none is a barrier. These values haven't been checked against measurements. A rebuilt layer's shift of levels depends on the structure that its search ended in, which all the methods share. In 76 such layers a second search moved it by a mean 22% (0.24 eV) in r²SCAN+rVV10, and by up to 2 eV, with a change of sign. It moved 78 plain overlayers' shifts by a mean 4%, and seven of those by 0.05 to 0.5 eV."], "members": [{"member": "0.8 per nm², or 1/6 for each (1×1) cell of the unreconstructed face", "r²SCAN+rVV10": -0.04, "RPBE": 0.0, "rev-vdW-DF2": -0.06, "HSE06": -0.05}, {"member": "1.5 per nm², or 1/3 for each (1×1) cell of the unreconstructed face", "r²SCAN+rVV10": -0.08, "RPBE": -0.03, "rev-vdW-DF2": -0.1, "HSE06": -0.07}, {"member": "2.3 per nm², or 1/2 for each (1×1) cell of the unreconstructed face", "r²SCAN+rVV10": 0.16, "RPBE": 0.21, "rev-vdW-DF2": 0.11, "HSE06": 0.18}, {"member": "3.0 per nm², or 2/3 for each (1×1) cell of the unreconstructed face", "note": "Its own record lists a doubt.", "r²SCAN+rVV10": -0.05, "RPBE": 0.0, "rev-vdW-DF2": -0.08, "HSE06": -0.03}, {"member": "4.5 per nm², or 1 for each (1×1) cell of the unreconstructed face", "r²SCAN+rVV10": 0.11, "RPBE": 0.14, "rev-vdW-DF2": 0.07, "HSE06": 0.12}], "agreement": {"margin": 0.03, "all methods": {"on_each_member's_sign": {"agree": 2, "disagree": 0, "too_close_to_tell": 3}, "on_each_pair's_order": {"agree": 7, "disagree": 0, "too_close_to_tell": 3}}, "RPBE against r²SCAN+rVV10": {"on_each_member's_sign": {"agree": 2, "disagree": 0, "too_close_to_tell": 3}, "on_each_pair's_order": {"agree": 7, "disagree": 0, "too_close_to_tell": 3}, "mean_difference": 0.044, "mean_absolute_difference_as_percent_of_the_mean_size": 50.0, "mean_absolute_difference_in_changes_between_members_as_percent_of_their_mean_size": 7.8}, "rev-vdW-DF2 against r²SCAN+rVV10": {"on_each_member's_sign": {"agree": 5, "disagree": 0}, "on_each_pair's_order": {"agree": 8, "disagree": 0, "too_close_to_tell": 2}, "mean_difference": -0.032, "mean_absolute_difference_as_percent_of_the_mean_size": 36.4, "mean_absolute_difference_in_changes_between_members_as_percent_of_their_mean_size": 12.5}, "HSE06 against r²SCAN+rVV10": {"on_each_member's_sign": {"agree": 4, "disagree": 0, "too_close_to_tell": 1}, "on_each_pair's_order": {"agree": 7, "disagree": 0, "too_close_to_tell": 3}, "mean_difference": 0.01, "mean_absolute_difference_as_percent_of_the_mean_size": 15.9, "mean_absolute_difference_in_changes_between_members_as_percent_of_their_mean_size": 10.9}}}, {"quantity": "the mean energy of N(surface) + 3 HCl(g) → 3 Cl(surface) + NH₃(g), with the RPA, in eV", "methods_and_checks": ["r²SCAN+rVV10, as for the other mean energy. The RPA is exact exchange and the random-phase approximation's correlation on PBEsol's orbitals, in the DFT code, as single points without spin on the r²SCAN+rVV10 structures, and rSE adds renormalised single excitations. The slabs have one shifted k-point, or 2×2 where that needed a large correction, and 10 Å or more of vacuum, and the response a cutoff of 200 eV, with the DFT code's own corrections for the mesh and that cutoff. A 2×2 mesh moved three such energies by at most 2%, and six with large corrections by 1 to 22% (about 0.02 eV at most). 400 eV moved three on Si(100) by about 1%. These values haven't been checked against measurements."], "members": [{"member": "0.8 per nm², or 1/6 for each (1×1) cell of the unreconstructed face", "r²SCAN+rVV10": -7.26, "RPA": -6.87, "RPA+rSE": -6.76}, {"member": "1.5 per nm², or 1/3 for each (1×1) cell of the unreconstructed face", "r²SCAN+rVV10": -5.8, "RPA": -5.43, "RPA+rSE": -5.41}, {"member": "2.3 per nm², or 1/2 for each (1×1) cell of the unreconstructed face", "r²SCAN+rVV10": -5.27, "RPA": -4.91, "RPA+rSE": -4.91}, {"member": "3.0 per nm², or 2/3 for each (1×1) cell of the unreconstructed face", "note": "Its own record lists a doubt.", "r²SCAN+rVV10": -3.98, "RPA": -3.74, "RPA+rSE": -3.7}, {"member": "4.5 per nm², or 1 for each (1×1) cell of the unreconstructed face", "r²SCAN+rVV10": -4.1, "RPA": -3.83, "RPA+rSE": -3.84}], "agreement": {"margin": 0.03, "all methods": {"on_each_member's_sign": {"agree": 5, "disagree": 0}, "on_each_pair's_order": {"agree": 10, "disagree": 0}}, "RPA against r²SCAN+rVV10": {"on_each_member's_sign": {"agree": 5, "disagree": 0}, "on_each_pair's_order": {"agree": 10, "disagree": 0}, "mean_difference": 0.326, "mean_absolute_difference_as_percent_of_the_mean_size": 6.2, "mean_absolute_difference_in_changes_between_members_as_percent_of_their_mean_size": 4.8}, "RPA+rSE against r²SCAN+rVV10": {"on_each_member's_sign": {"agree": 5, "disagree": 0}, "on_each_pair's_order": {"agree": 10, "disagree": 0}, "mean_difference": 0.358, "mean_absolute_difference_as_percent_of_the_mean_size": 6.8, "mean_absolute_difference_in_changes_between_members_as_percent_of_their_mean_size": 7.1}}}, {"quantity": "the energy to take off SiCl₄(g), in eV", "methods_and_checks": ["r²SCAN+rVV10. Each value is one local removal from the lowest structure that a search found, with ligands from within 5 Å. What stays behind was only relaxed, so a value is an upper bound, and can jump by several eV between members with the atom that was within reach and how well its hole heals. All the methods share those structures, so their agreement doesn't make such a jump a trend in etching. None has been checked against a measurement. RPBE, rev-vdW-DF2 and HSE06 are single points on the r²SCAN+rVV10 structures and lattice, and of those only rev-vdW-DF2 has dispersion. The cell keeps the untreated lattice, so a modified layer can be strained. Energies have no zero-point, thermal or spin–orbit terms, and none is a barrier."], "members": [{"member": "1.5 per nm², or 1/3 for each (1×1) cell of the unreconstructed face", "note": "Bonds cut: 3 Si–N and 5 Si–Cl. It had 1 of its 4 ligands, and took 3 from other atoms.", "r²SCAN+rVV10": 9.51, "RPBE": 6.56, "rev-vdW-DF2": 8.74, "HSE06": 8.82}, {"member": "2.3 per nm², or 1/2 for each (1×1) cell of the unreconstructed face", "note": "Bonds cut: 3 Si–N and 3 Si–Cl. It had 1 of its 4 ligands, and took 3 from other atoms.", "r²SCAN+rVV10": 7.7, "RPBE": 4.62, "rev-vdW-DF2": 7.04, "HSE06": 6.75}, {"member": "3.0 per nm², or 2/3 for each (1×1) cell of the unreconstructed face", "note": "Bonds cut: 2 Si–N and 2 Si–Cl. It had 2 of its 4 ligands, and took 2 from other atoms. Its own record lists a doubt.", "r²SCAN+rVV10": 5.68, "RPBE": 3.67, "rev-vdW-DF2": 5.35, "HSE06": 4.71}, {"member": "4.5 per nm², or 1 for each (1×1) cell of the unreconstructed face", "note": "Bonds cut: 2 Si–N and 2 Si–Cl. It had 2 of its 4 ligands, and took 2 from other atoms.", "r²SCAN+rVV10": 5.25, "RPBE": 2.97, "rev-vdW-DF2": 4.85, "HSE06": 4.32}], "agreement": {"margin": 0.03, "all methods": {"on_each_member's_sign": {"agree": 4, "disagree": 0}, "on_each_pair's_order": {"agree": 6, "disagree": 0}}, "RPBE against r²SCAN+rVV10": {"on_each_member's_sign": {"agree": 4, "disagree": 0}, "on_each_pair's_order": {"agree": 6, "disagree": 0}, "mean_difference": -2.58, "mean_absolute_difference_as_percent_of_the_mean_size": 36.7, "mean_absolute_difference_in_changes_between_members_as_percent_of_their_mean_size": 26.2}, "rev-vdW-DF2 against r²SCAN+rVV10": {"on_each_member's_sign": {"agree": 4, "disagree": 0}, "on_each_pair's_order": {"agree": 6, "disagree": 0}, "mean_difference": -0.54, "mean_absolute_difference_as_percent_of_the_mean_size": 7.7, "mean_absolute_difference_in_changes_between_members_as_percent_of_their_mean_size": 10.7}, "HSE06 against r²SCAN+rVV10": {"on_each_member's_sign": {"agree": 4, "disagree": 0}, "on_each_pair's_order": {"agree": 6, "disagree": 0}, "mean_difference": -0.885, "mean_absolute_difference_as_percent_of_the_mean_size": 12.6, "mean_absolute_difference_in_changes_between_members_as_percent_of_their_mean_size": 5.8}}}]}